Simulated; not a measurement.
{"formula": "Fr2Rb3IO6", "space_group": "C2/m", "property": "band gap", "method": {"name": "HSE06, without phonons or spin–orbit coupling, but for the values that name the coupling", "program": "dft", "known_error": "In our tests on 150 semiconductors to which it gave 1 to 4 eV, HSE06 missed the measured gap by 0.3 eV on average, and was up to about 1 eV too narrow in ionic ones."}, "notes": ["The change that spin–orbit coupling makes to the gap is from HSE06 made self-consistent with it.", "Coordinates of k are in the reciprocal axes of the conventional cell.", "The remaining notes are on the crystal's structure and ground state.", "Nearly all the compounds of Fr from which the hull is built are copies of like elements' compounds, so a missing competing phase is likelier than usual."], "values": {"band_gap_eV": 3.08, "gap_type": "indirect, but nearly direct", "valence_top_at": "zone-boundary point k = (0, 0, 0.5)", "conduction_bottom_at": "Γ", "least_direct_gap_eV": 3.1, "least_direct_gap_at": "Γ", "band_gap_with_spin_orbit_eV": 3.09, "least_direct_gap_with_spin_orbit_eV": 3.1}, "structure": {"cell": {"a": 6.846, "b": 11.772, "c": 6.85, "beta": 112.46}, "sites": [["Fr", "4g", 0, 0.3247, 0], ["Rb", "2a", 0, 0, 0], ["Rb", "4h", 0, 0.1656, 0.5], ["I", "2d", 0, 0.5, 0.5], ["O", "4i", 0.3377, 0, 0.6744], ["O", "8j", 0.1812, 0.3852, 0.6752]], "relaxed_in": "r²SCAN", "starting_structure": "a guess, made by putting other elements into another crystal's structure, with its cell estimated from like compounds, by learned potentials and a fit to DFT's volumes"}, "ground_state": {"method": "r²SCAN", "program": "dft", "energy_above_hull_meV_per_atom": 0, "band_gap_eV": 2.13, "band_gap_with_spin_orbit_eV": 2.14, "magnetic_order": "none"}, "run_times": {"this_property": ["HSE06 single point with band energies, 2 runs (12 atoms): 20 s (20 k-points, bands at 1 k-point) and 33 s (36 k-points, bands at 3 k-points) on 16 vCPUs (Intel Xeon).", "HSE06+SOC single point with band energies (12 atoms, 20 k-points, bands at 1 k-point): 5.4 min on 32 vCPUs (Intel Xeon).", "Together these used 3.1 vCPU-hours."]}}